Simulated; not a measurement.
{"material": "Pnma Sb₂S₃(100) on F-43m AlP(110)", "family": "junctions of semiconductors and insulators", "design": {"substrate": "AlP", "film": "Sb2S3", "fit": 1}, "method": "One abrupt interface between two stoichiometric slabs in vacuum, at 0 K, with the film strained to the substrate. Indices are on the axes of each space group's standard setting. Each crystal was relaxed beforehand in r²SCAN+rVV10 in VASP. The learned potential PET-MAD ranked its faces and endings, and with D3 chose the arrangement, and but for magnetic metals and some other magnets set the film's thinning and inner displacements and each slab's far face, which DFT holds as they are. r²SCAN+rVV10 in our DFT code (PAW, 480 eV, dipole correction) relaxed up to 6 Å on each side of the interface, and the same atoms of each slab alone, for up to three pairs of endings. The values are those of the pair with the highest work of separation less the cost of its two cuts, which is the potential's less what the bare slabs gain in DFT. Band edges are those of the unstrained bulk crystals in HSE06, plus any spin–orbit shift from r²SCAN in VASP, lined up by the atoms' potentials in each slab's middle, and followed to the interface along any field there.", "check_against_measurements": {"summary": "The valence offsets were compared with published measurements on 103 pairs, whatever face was measured, and the conduction offsets on 40, many of them derived from measured gaps. They were 0.91 and 0.93 eV off (root mean square). Half of the valence offsets were within 0.38 eV, but 19 missed by over 1 eV, and the worst by 3.9 eV. Sorted afterwards, those with a face that is said to be made neutral by a partly filled plane, or with a warning of a field, did no better than predicting no change, and those with a gap of over 6 eV were about 1.2 eV off. The work and the dipole are unchecked. About a fifth of the library was added after this comparison: most of its magnets, ordered alloys and semimetals, every crystal of over 24 atoms, and those with Pr, Nd or a noble gas.", "properties": {"valence offset": {"bar": "missed, with a mean error in a change of 0.92 eV, against a bar of 0.35 and 1.76 for predicting no change", "least_change_taken_as_resolved": "0.95 eV"}, "conduction offset": {"bar": "missed, with a mean error in a change of 0.70 eV, against a bar of 0.35 and 1.42 for predicting no change", "least_change_taken_as_resolved": "0.95 eV"}}}, "known_limit": "Our DFT code often warns that a k-mesh, which is shifted off Γ, lacks the crystal's symmetry. For 107 bulk crystals with that warning, the HSE06 gaps were within 0.1 eV of VASP's. Its effect on the slabs is untested.", "warnings": ["Nothing tests how far the two crystals would react in time, or whether this interface could be grown. Other faces, endings or oxygen contents can give very different values."], "substrate": {"formula": "AlP", "space_group": "F-43m", "lattice_lengths_A": [5.464, 5.464, 5.464], "face": "(110)", "cells_in_the_ending": 1, "outer_planes_before_relaxing": "AlP, AlP at 1.9 Å", "on_the_relaxed_bare_face": "each element's outermost atom lies at a depth of 0.0 Å for P and 0.6 Å for Al", "hse06_gap_eV": 2.27, "r2scan_rvv10_gap_without_spin_orbit_coupling_eV": 1.86, "spin_orbit_coupling_included": false, "bare_ionisation_energy_eV": 6.29, "bare_electron_affinity_eV": 4.02}, "film": {"formula": "Sb2S3", "space_group": "Pnma", "lattice_lengths_A": [11.443, 3.839, 11.22], "face": "(100)", "cells_in_the_ending": 1, "outer_planes_before_relaxing": "S, SbS at 0.8 Å, SbS at 1.9 Å, SbS at 2.8 Å", "on_the_relaxed_bare_face": "each element's outermost atom lies at a depth of 0.0 Å for S and 0.7 Å for Sb", "note": "The lattice lengths are the unstrained crystal's, and the bare levels the strained film's.", "hse06_gap_eV": 1.78, "r2scan_rvv10_gap_without_spin_orbit_coupling_eV": 1.47, "spin_orbit_coupling_included": true, "bare_ionisation_energy_eV": 5.76, "bare_electron_affinity_eV": 3.98}, "fit": "1 cell of Sb₂S₃(100) on 2 of AlP(110), with [010] along [1-10], in 42.2 Å² and 80 atoms; the film is strained by +0.6% and −2.6% in the plane and +0.5% along its normal", "values": {"valence_offset_eV": -0.2, "conduction_offset_eV": -0.68, "work_of_separation_J_per_m2": 0.46, "shortest_distance_across_A": 2.38, "interface_dipole_eV": -0.72, "alignment": "staggered (type II), with the lower conduction edge in Sb₂S₃ and the higher valence edge in AlP"}, "standard_errors": {}, "definitions": {"valence_offset_eV": "The film's valence edge less the substrate's.", "conduction_offset_eV": "The film's conduction edge less the substrate's.", "work_of_separation_J_per_m2": "The energy to part the interface into two relaxed slabs, with the film still strained.", "shortest_distance_across_A": "The shortest distance between an atom of the substrate and one of the film.", "interface_dipole_eV": "How far joining raises the film's levels against the substrate's, from where a common vacuum level puts them."}, "search": ["the learned potential PET-MAD, with D3's dispersion, relaxed 32 placings, and has a work of separation of 0.47 J/m² for this one", "AlP ends, before relaxing and in one cell of its face, in AlP, AlP at 1.9 Å", "Sb₂S₃ ends, before relaxing and in one cell of its face, in S, SbS at 0.8 Å, SbS at 1.9 Å, SbS at 2.8 Å"], "other_endings": [], "bonding": "shortest distance across 2.38 Å (S–Al, the film's atom first); contacts within 1.17 times their covalent radii and 0.7 Å of both atoms' shortest: S–Al 2.4 per nm² at 2.38 Å", "structure": {"cell_A": [[3.863, 0.0, 0.0], [0.0, 10.927, 0.0], [0.0, 0.0, 56.0]], "symbols": "Al P Al P Al P Al P Al P Al P Al P Al P Al P Al P Al P Al P Al P Al P Al P Al P Al P Al P Al P Al P S Sb S S Sb Sb S S Sb S S Sb S S Sb Sb S S Sb S S Sb S S Sb Sb S S Sb S S Sb S S Sb Sb S S Sb S", "substrate_atoms": 40, "positions_from_the_learned_potential_A": [[1.93, 2.33, 7.55], [3.86, 1.22, 6.94], [3.86, 0.0, 8.97], [1.93, 4.1, 9.06], [1.93, 2.72, 11.0], [0.0, 1.34, 10.96], [0.0, 0.0, 12.91], [1.93, 4.1, 12.91], [1.93, 2.73, 14.84], [0.0, 1.37, 14.84], [0.0, 0.0, 16.77], [1.93, 4.1, 16.77], [1.93, 2.73, 18.7], [0.0, 1.37, 18.7], [3.86, 10.93, 20.64], [1.93, 4.08, 20.63], [1.93, 2.73, 22.61], [3.86, 1.37, 22.57], [3.86, 10.81, 24.4], [1.93, 3.95, 24.62], [1.93, 7.79, 7.55], [3.86, 6.69, 6.94], [3.86, 5.47, 8.97], [1.93, 9.56, 9.06], [1.93, 8.18, 11.0], [0.0, 6.81, 10.96], [0.0, 5.46, 12.91], [1.93, 9.56, 12.91], [1.93, 8.2, 14.84], [0.0, 6.83, 14.84], [0.0, 5.46, 16.77], [1.93, 9.56, 16.77], [1.93, 8.2, 18.7], [0.0, 6.83, 18.7], [3.86, 5.44, 20.6], [1.93, 9.55, 20.64], [1.93, 8.17, 22.59], [3.86, 6.82, 22.53], [3.86, 5.04, 24.02], [1.92, 9.5, 24.51], [1.93, 6.43, 49.06], [3.86, 4.82, 48.36], [3.86, 9.26, 48.27], [1.93, 2.96, 47.17], [1.93, 8.16, 47.06], [3.86, 0.88, 46.34], [0.0, 5.72, 46.08], [1.93, 10.46, 45.29], [1.93, 4.03, 44.94], [3.86, 2.27, 44.26], [1.93, 7.76, 43.26], [3.86, 9.47, 42.61], [3.86, 5.06, 42.33], [1.93, 0.29, 41.45], [1.93, 6.27, 41.19], [3.86, 2.49, 40.61], [3.86, 8.48, 40.35], [1.93, 3.72, 39.48], [1.93, 10.22, 39.19], [3.86, 1.0, 38.54], [1.93, 6.47, 37.5], [3.86, 4.76, 36.87], [3.86, 9.17, 36.58], [1.93, 3.01, 35.69], [1.93, 7.96, 35.42], [3.86, 0.82, 34.85], [3.86, 5.75, 34.59], [1.93, 10.51, 33.72], [1.93, 4.01, 33.43], [3.86, 2.29, 32.78], [1.92, 7.91, 31.67], [3.85, 9.75, 30.89], [3.86, 5.14, 30.82], [1.92, 0.3, 29.71], [1.93, 6.56, 29.65], [3.85, 3.01, 29.41], [3.85, 8.41, 28.75], [1.92, 3.74, 27.98], [1.92, 10.17, 27.33], [3.85, 0.85, 26.57]], "relaxed_positions_A": [[1.93, 2.33, 7.55], [3.86, 1.22, 6.94], [3.86, 0.0, 8.97], [1.93, 4.1, 9.06], [1.93, 2.72, 11.0], [0.0, 1.34, 10.96], [0.0, 0.0, 12.91], [1.93, 4.1, 12.91], [1.93, 2.73, 14.84], [0.0, 1.37, 14.84], [0.0, 0.0, 16.77], [1.93, 4.1, 16.77], [1.93, 2.73, 18.7], [0.0, 1.37, 18.7], [3.86, 10.93, 20.65], [1.93, 4.08, 20.64], [1.93, 2.75, 22.62], [3.86, 1.39, 22.57], [3.86, 10.83, 24.4], [1.93, 3.96, 24.65], [1.93, 7.79, 7.55], [3.86, 6.69, 6.94], [3.86, 5.47, 8.97], [1.93, 9.56, 9.06], [1.93, 8.18, 11.0], [0.0, 6.81, 10.96], [0.0, 5.46, 12.91], [1.93, 9.56, 12.91], [1.93, 8.2, 14.84], [0.0, 6.83, 14.84], [0.0, 5.46, 16.77], [1.93, 9.56, 16.77], [1.93, 8.2, 18.7], [0.0, 6.83, 18.7], [3.86, 5.45, 20.61], [1.93, 9.55, 20.65], [1.93, 8.19, 22.61], [3.86, 6.83, 22.55], [3.86, 5.06, 24.05], [1.93, 9.5, 24.54], [1.93, 6.42, 49.07], [3.86, 4.81, 48.37], [3.86, 9.25, 48.29], [1.93, 2.96, 47.18], [1.93, 8.16, 47.08], [3.86, 0.87, 46.36], [0.0, 5.71, 46.1], [1.93, 10.45, 45.3], [1.92, 4.02, 44.96], [3.86, 2.26, 44.28], [1.93, 7.75, 43.28], [3.86, 9.46, 42.63], [3.86, 5.05, 42.34], [1.93, 0.29, 41.47], [1.93, 6.27, 41.21], [3.86, 2.48, 40.63], [3.86, 8.47, 40.37], [1.92, 3.71, 39.49], [1.92, 10.21, 39.21], [3.86, 0.99, 38.56], [1.93, 6.46, 37.51], [3.86, 4.75, 36.88], [3.86, 9.16, 36.6], [1.93, 3.0, 35.71], [1.93, 7.96, 35.44], [3.86, 0.81, 34.87], [3.86, 5.74, 34.61], [1.93, 10.5, 33.74], [1.93, 4.0, 33.45], [3.86, 2.29, 32.8], [1.92, 7.88, 31.71], [3.85, 9.73, 30.93], [3.86, 5.09, 30.85], [1.92, 0.3, 29.78], [1.92, 6.54, 29.68], [3.86, 2.99, 29.39], [3.86, 8.39, 28.8], [1.92, 3.75, 27.96], [1.93, 10.19, 27.36], [3.86, 0.85, 26.59]], "largest_force_eV_per_A": 0.046}, "run_times": ["structure search with the learned potential PET-MAD and D3 (80 atoms): 133 s on 16 vCPUs (AMD EPYC).", "r²SCAN+rVV10 potentials and edges of a bulk crystal in our DFT code, 2 runs (2 to 20 atoms): 6 to 12 s each on 16 vCPUs (AMD EPYC).", "HSE06 band edges of a bulk crystal in our DFT code, 2 runs (2 to 20 atoms): 4 to 18 s each on 16 vCPUs (AMD EPYC).", "r²SCAN+rVV10 relaxation of a slab in our DFT code, 3 runs (40 to 80 atoms): 20 to 95 s each on 16 vCPUs (AMD EPYC).", "r²SCAN+rVV10 single point of a slab in our DFT code, 3 runs (40 to 80 atoms): 18 to 42 s each on 16 vCPUs (AMD EPYC, Intel Xeon)."]}